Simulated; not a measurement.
{"series": "Core-level shifts of Y in monoclinic ZrO₂", "what_changes": "its site, its partner and the charge", "about": "These values are gathered from the members' own records, and the series may have further members that aren't given here. A pair of members is compared in the methods that have both. The methods disagree on it if two put it in opposite orders, each by more than any stated margin, and it's otherwise too close to tell if one is within that margin. Signs are counted likewise. A percentage is null where the mean size is within the margin. Agreement between methods doesn't show that they're right.", "quantities": [{"quantity": "its Y 3d shift, against the line of Y_Zr(-1) in the same crystal, in eV", "methods_and_checks": ["Each is a ΔSCF shift in VASP, with a whole core hole, on r²SCAN's structure in a cell of 144 sites, and is positive for a higher binding energy. A small v is a vacancy. This method missed its lab check: r²SCAN's shifts of hosts' atoms were a mean 56% off those measured for the same bonds at surfaces, at interfaces and in films, mostly too large at charged defects and too small at neutral ones, and its shifts of guests were 89% off. That of Si–H in silicon had the wrong sign, and no metal's line was checked."], "members": [{"member": "Al_Zr–Y_Zr(-2)", "note": "The Y has 7 O at 2.17 to 2.43 Å.", "r²SCAN": 0.09, "HSE06": 0.1, "PBEsol": 0.08}, {"member": "C_O–Y_Zr(+3)", "note": "The Y has 6 O at 2.12 to 2.30 Å. The empty site of O is of kind 2 of 2, which has 3 Zr at 2.05 to 2.16 Å in the perfect crystal.", "r²SCAN": 1.14, "HSE06": 1.22, "PBEsol": 1.1}, {"member": "C_O–Y_Zr(-1)", "note": "The Y has 6 O at 2.19 to 2.37 Å and 1 C at 2.44 Å. The site of O that holds C is of kind 1 of 2, which has 4 Zr at 2.15 to 2.27 Å in the perfect crystal.", "r²SCAN": 0.05, "HSE06": 0.06, "PBEsol": 0.02}, {"member": "Cl_O–Y_Zr(0)", "note": "The Y has 6 O at 2.17 to 2.35 Å and 1 Cl at 2.69 Å. The site of O that holds Cl is of kind 2 of 2, which has 3 Zr at 2.05 to 2.16 Å in the perfect crystal.", "r²SCAN": 0.48, "HSE06": 0.51, "PBEsol": 0.44}, {"member": "F_O–Y_Zr(0)", "note": "The Y has 6 O at 2.16 to 2.34 Å and 1 F at 2.24 Å. The site of O that holds F is of kind 2 of 2, which has 3 Zr at 2.05 to 2.16 Å in the perfect crystal.", "r²SCAN": 0.49, "HSE06": 0.51, "PBEsol": 0.47}, {"member": "Ga_Zr–Y_Zr(-2)", "note": "The Y has 7 O at 2.17 to 2.41 Å.", "r²SCAN": 0.03, "HSE06": 0.04, "PBEsol": 0.03}, {"member": "Ge_Zr–Y_Zr(-1)", "note": "The Y has 7 O at 2.17 to 2.40 Å.", "r²SCAN": 0.3, "HSE06": 0.32, "PBEsol": 0.29}, {"member": "Hf_Zr–Y_Zr(-1)", "note": "The Y has 7 O at 2.17 to 2.35 Å.", "r²SCAN": 0.02, "HSE06": 0.02, "PBEsol": 0.02}, {"member": "La_Zr–Y_Zr(0)", "note": "The Y has 7 O at 2.13 to 2.47 Å.", "r²SCAN": 0.48, "HSE06": 0.53, "PBEsol": 0.45}, {"member": "Mg_Zr–Y_Zr(-1)", "note": "The Y has 7 O at 2.18 to 2.86 Å.", "r²SCAN": 0.29, "HSE06": 0.32, "PBEsol": 0.28}, {"member": "Nb_Zr–Y_Zr(0)", "note": "The Y has 7 O at 2.16 to 2.33 Å.", "r²SCAN": 0.28, "HSE06": 0.29, "PBEsol": 0.27}, {"member": "Si_Zr–Y_Zr(-1)", "note": "The Y has 7 O at 2.14 to 2.39 Å.", "r²SCAN": 0.43, "HSE06": 0.46, "PBEsol": 0.41}, {"member": "Ta_Zr–Y_Zr(0)", "note": "The Y has 7 O at 2.16 to 2.33 Å.", "r²SCAN": 0.25, "HSE06": 0.26, "PBEsol": 0.24}, {"member": "Ti_Zr–Y_Zr(-1)", "note": "The Y has 7 O at 2.17 to 2.36 Å.", "r²SCAN": 0.2, "HSE06": 0.21, "PBEsol": 0.19}, {"member": "Y_Zr–F_i(-2)", "note": "The Y has 7 O at 2.21 to 2.43 Å and 1 F at 2.43 Å.", "r²SCAN": 0.17, "HSE06": 0.17, "PBEsol": 0.15}, {"member": "Y_Zr–H_i(0)", "note": "The Y has 7 O at 2.16 to 2.36 Å and 1 H at 2.73 Å.", "r²SCAN": 0.37, "HSE06": 0.39, "PBEsol": 0.35}, {"member": "Y_Zr–Y_Zr(0)", "note": "The Y has 6 O at 2.16 to 2.31 Å.", "r²SCAN": 0.45, "HSE06": 0.48, "PBEsol": 0.43}, {"member": "Y_Zr–v_O(+1)", "note": "The Y has 6 O at 2.16 to 2.31 Å. The empty site of O is of kind 2 of 2, which has 3 Zr at 2.05 to 2.16 Å in the perfect crystal.", "r²SCAN": 0.8, "HSE06": 0.84, "PBEsol": 0.76}, {"member": "Y_Zr–v_O(-1)", "note": "The Y has 6 O at 2.16 to 2.38 Å. The empty site of O is of kind 2 of 2, which has 3 Zr at 2.05 to 2.16 Å in the perfect crystal.", "r²SCAN": -0.24, "HSE06": -0.27, "PBEsol": -0.19}], "agreement": {"margin": 0.1, "all methods": {"on_each_member's_sign": {"agree": 15, "disagree": 0, "too_close_to_tell": 4}, "on_each_pair's_order": {"agree": 135, "disagree": 0, "too_close_to_tell": 36}}, "HSE06 against r²SCAN": {"on_each_member's_sign": {"agree": 15, "disagree": 0, "too_close_to_tell": 4}, "on_each_pair's_order": {"agree": 137, "disagree": 0, "too_close_to_tell": 34}, "mean_difference": 0.02, "mean_absolute_difference_as_percent_of_the_mean_size": 6.7, "mean_absolute_difference_in_changes_between_members_as_percent_of_their_mean_size": 7.2}, "PBEsol against r²SCAN": {"on_each_member's_sign": {"agree": 15, "disagree": 0, "too_close_to_tell": 4}, "on_each_pair's_order": {"agree": 135, "disagree": 0, "too_close_to_tell": 36}, "mean_difference": -0.0153, "mean_absolute_difference_as_percent_of_the_mean_size": 5.9, "mean_absolute_difference_in_changes_between_members_as_percent_of_their_mean_size": 6.1}}}]}